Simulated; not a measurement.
{"material": "amorphous Si₇₀Al₂₀Ta₁₀ oxide", "family": "silicate, aluminate and oxynitride glasses", "design": {"Al": 20, "Mg": 0, "Sr": 0, "La": 0, "Y": 0, "Sc": 0, "Ta": 10, "Ti": 0, "nitrogen": 0}, "nominal_atomic_percent": {"Si": 23.73, "Al": 6.78, "Ta": 3.39, "O": 66.1}, "method": "One small cell of this glass, which a learned potential quenched from the melt. r²SCAN in the DFT code relaxed the atoms without spin, in a cell whose volume the potential had set, and HSE06 was run on the result. A gap lies between a cell's highest filled and lowest empty levels at Γ, so tail and defect states count. The formation energy is from the elements' crystals and O₂ and N₂ molecules, with no correction. The quench is many orders of magnitude faster than any real melt's, and the glass has no hydrogen or pores, so a deposited film may be denser or lighter. This composition may crystallise or unmix when it is really melted.", "check_against_measurements": "None of these values has been checked against measurements.", "atoms_in_the_cell": {"Al": 5, "O": 53, "Si": 19, "Ta": 3}, "shows_crystalline_order": false, "formation_energy_ev_per_atom": -2.93, "r2scan_gap_ev": 4.102, "hse06_gap_ev": 5.309, "relaxation": {"converged": true, "steps": 8, "energy_change_ev": -0.134, "largest_force_left_ev_per_angstrom": 0.022}, "structure_from_the_learned_potential": {"cubic_cell_side_angstrom": 10.653, "positions_angstrom": {"Al": [[5.712, 1.202, 2.529], [8.093, 7.053, 2.255], [0.994, 0.651, 5.198], [1.854, 3.37, 3.573], [1.297, 5.98, 4.992]], "O": [[1.357, 4.159, 5.154], [6.208, 0.709, 8.409], [1.774, 3.159, 10.073], [1.273, 3.904, 2.026], [0.257, 8.964, 7.337], [6.529, 5.33, 6.48], [1.07, 1.706, 3.641], [5.76, 10.523, 1.396], [3.926, 8.695, 3.045], [3.549, 3.485, 3.557], [9.484, 7.972, 2.489], [6.569, 1.092, 4.115], [4.289, 0.615, 3.716], [2.669, 6.104, 3.925], [0.473, 6.131, 0.345], [10.084, 0.083, 5.648], [3.828, 4.679, 9.78], [0.006, 10.197, 2.52], [5.181, 8.051, 0.014], [1.471, 7.878, 2.544], [10.389, 6.402, 4.397], [2.561, 3.893, 7.606], [4.314, 6.943, 8.111], [8.506, 5.857, 1.059], [9.112, 5.936, 6.578], [2.959, 8.891, 7.027], [6.148, 8.787, 7.833], [4.436, 5.513, 1.934], [0.49, 1.626, 1.017], [3.854, 2.015, 8.864], [1.431, 1.859, 6.348], [1.664, 7.541, 8.945], [5.709, 3.322, 7.921], [5.21, 7.083, 5.286], [9.988, 3.828, 0.21], [6.872, 8.16, 1.838], [10.653, 3.946, 7.389], [6.325, 5.585, 9.177], [5.285, 9.758, 5.57], [1.561, 6.758, 6.481], [4.842, 1.519, 6.301], [8.475, 10.017, 7.729], [2.48, 0.108, 2.04], [8.143, 3.979, 8.0], [7.72, 6.498, 4.29], [0.546, 8.692, 0.397], [2.855, 7.03, 0.443], [9.508, 5.776, 9.133], [8.91, 8.361, 5.698], [2.148, 10.102, 4.614], [5.814, 4.773, 3.974], [7.228, 9.569, 10.092], [5.537, 2.885, 2.06]], "Si": [[7.057, 9.961, 8.525], [9.578, 9.557, 6.595], [9.682, 5.421, 0.067], [6.265, 9.13, 0.717], [1.587, 8.047, 7.409], [4.816, 4.132, 2.83], [6.662, 4.587, 7.911], [5.355, 0.625, 5.045], [1.337, 3.41, 6.66], [1.343, 7.378, 10.492], [0.998, 0.764, 2.253], [3.025, 3.423, 9.102], [9.115, 6.832, 5.242], [0.152, 8.661, 2.008], [9.437, 4.909, 7.776], [3.16, 10.108, 3.381], [5.154, 1.829, 7.881], [0.755, 3.199, 0.676], [6.283, 5.886, 5.005]], "Ta": [[3.207, 7.04, 2.441], [4.738, 8.301, 6.679], [4.694, 6.385, 9.799]]}}, "structure_relaxed_by_dft": {"cubic_cell_side_angstrom": 10.653, "positions_angstrom": {"Al": [[5.725, 1.198, 2.527], [8.12, 7.067, 2.197], [0.98, 0.663, 5.187], [1.873, 3.363, 3.576], [1.253, 5.971, 4.979]], "O": [[1.333, 4.158, 5.143], [6.178, 0.68, 8.371], [1.785, 3.194, 10.047], [1.357, 3.893, 2.012], [0.263, 8.996, 7.346], [6.517, 5.327, 6.499], [1.082, 1.699, 3.624], [5.77, 10.527, 1.385], [3.937, 8.687, 3.075], [3.569, 3.466, 3.633], [9.512, 7.968, 2.45], [6.567, 1.094, 4.119], [4.28, 0.623, 3.708], [2.616, 6.097, 3.906], [0.461, 6.147, 0.416], [10.073, 0.102, 5.647], [3.854, 4.669, 9.744], [10.639, 10.217, 2.511], [5.216, 8.045, 10.625], [1.493, 7.949, 2.571], [10.343, 6.354, 4.383], [2.559, 3.909, 7.585], [4.281, 6.919, 8.103], [8.481, 5.838, 1.037], [9.12, 5.967, 6.62], [2.956, 8.838, 7.058], [6.13, 8.769, 7.84], [4.42, 5.522, 2.005], [0.548, 1.624, 0.989], [3.838, 2.008, 8.829], [1.456, 1.861, 6.337], [1.613, 7.478, 8.938], [5.73, 3.313, 7.96], [5.203, 7.075, 5.293], [10.016, 3.823, 0.247], [6.886, 8.171, 1.826], [0.002, 3.938, 7.388], [6.327, 5.602, 9.168], [5.205, 9.79, 5.596], [1.492, 6.765, 6.461], [4.855, 1.569, 6.28], [8.45, 10.013, 7.699], [2.474, 0.07, 2.048], [8.157, 3.978, 8.011], [7.715, 6.497, 4.329], [0.563, 8.705, 0.386], [2.845, 7.048, 0.458], [9.562, 5.758, 9.158], [8.95, 8.372, 5.683], [2.137, 10.098, 4.632], [5.839, 4.754, 3.983], [7.235, 9.579, 10.081], [5.522, 2.882, 2.075]], "Si": [[7.052, 9.956, 8.518], [9.585, 9.572, 6.592], [9.7, 5.405, 0.092], [6.267, 9.137, 0.703], [1.551, 8.03, 7.42], [4.812, 4.116, 2.858], [6.675, 4.578, 7.924], [5.335, 0.653, 5.036], [1.337, 3.408, 6.647], [1.333, 7.376, 10.499], [1.008, 0.761, 2.235], [3.035, 3.43, 9.07], [9.11, 6.83, 5.26], [0.164, 8.69, 1.986], [9.45, 4.913, 7.791], [3.154, 10.1, 3.397], [5.149, 1.829, 7.868], [0.795, 3.2, 0.671], [6.285, 5.875, 5.013]], "Ta": [[3.183, 7.049, 2.453], [4.739, 8.309, 6.676], [4.699, 6.384, 9.772]]}}, "run_times": ["a learned potential's quench at 7 K/ps in LAMMPS, 4 melts to a run, 4 runs (398 to 401 atoms): 2,653 to 4,326 s each on 4 vCPUs (AMD EPYC).", "a learned potential's quench of 6 small cells in LAMMPS (80 atoms): 224 s on 4 vCPUs (AMD EPYC).", "r²SCAN relaxation, 6 runs (79 to 80 atoms): 24 to 155 s each on 16 vCPUs (AMD EPYC, Intel Xeon).", "r²SCAN single point, 6 runs (79 to 80 atoms): 6 to 16 s each on 16 vCPUs (AMD EPYC).", "HSE06 single point, 6 runs (79 to 80 atoms): 14 to 29 s each on 16 vCPUs (AMD EPYC)."]}